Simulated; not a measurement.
{"title": "Ordered monolayers of R–SiMe₂(NMe₂) (R = 12,12,12-trifluorododecyl) on hydroxylated α-Al₂O₃(0001), with 15.3 bridging OH per nm²", "method": "Plane-wave PAW DFT in VASP 6.6.1, at 0 K with no vibrations. rev-vdW-DF2 relaxed the structures, and r²SCAN+rVV10, optB88-vdW and BEEF-vdW are single points on those. The three vdW-DFs use VASP's recommended PAW datasets at 500 eV, and r²SCAN+rVV10 harder ones at 600 eV. The single points have real-space projectors, a dipole correction and on a metal a finer mesh of k-points than the relaxations. Smearing is Gaussian, of 0.15 eV on a metal and otherwise 0.03, and energies are extrapolated to none. At each density, rigid molecules with extended chains were packed from random starts, the learned potential PET-MAD-S with D3 relaxed and varied the best of those, and DFT relaxed the lowest few. The free molecule is the lowest of up to four conformers, with its chain extended.", "known_errors": "This kind of calculation missed our marks against measured monolayers, each of which was compared at its measured density, or else at the one with the lowest energy per molecule. For 33 layers the change of work function was off by 0.5 to 0.6 eV (69 to 87%, by the functional), mostly too negative, which is about as poor as guessing one value. Only 8 of those were measured from a clean face, and there rev-vdW-DF2 was off by 0.4 eV (56%). The tilts of 22 were off by 23° (109%), mostly too large. The thicknesses of 13 were off by 18%, and the densities of 18 by 19%, both mostly too small. The energies are unchecked. A second, harder search of 55 random layers found a packing over 0.1 eV lower for 3 of them, by up to 0.3 eV (16%). It moved their changes of work function, which depend strongly on the packing, by about 0.14 eV (12%) on average, and by up to 1.6 eV. Finer k-points moved 16 layers' energies by at most 0.02 eV (0.3% on average). The layer is a perfect crystal with at most three molecules in its cell, on a flat face. So small a cell can space the heads unevenly, which overstates a layer's crowding. A real layer has disordered chains, domains and pinholes, and may rebuild the face, as thiolates do on Cu, Ag and Au by binding adatoms. The search started from the stated form of the head, with acidic protons free to move, so another form may be lower. No barrier to forming the layer, or to its falling apart, was calculated. The energies leave out the entropy that a gas loses on binding, and any solvent, so they don't by themselves say which density forms. ", "face": {"name": "hydroxylated α-Al₂O₃(0001), with 15.3 bridging OH per nm²", "made": "The slab was cut from the bulk crystal, with 4 Al–O₃–Al layers, of which the lowest is held. Each outer Al was replaced by three H. Its back is bare and relaxed. It keeps the lattice constants of r²SCAN+rVV10, and was relaxed again in each layer's own cell."}, "molecule": {"formula": "C₁₆H₃₄F₃NSi", "smiles": "CN(C)[Si](C)(C)CCCCCCCCCCCC(F)(F)F", "R": "12,12,12-trifluorododecyl"}, "equation": "O–H* + R–SiMe₂(NMe₂) → O–SiMe₂R* + HNMe₂", "notation": "* marks what is on the face, and a negative energy is downhill from the clean face and the gas. A tilt is from the face's normal, and the thickness runs from the clean face's highest atom to each molecule's highest, both other than H, and is averaged over the cell's molecules. The change of work function is that of the vacuum level over the face, against that under the slab. It leaves out band bending.", "layers": [{"molecules_per_nm²": 3.41, "area_per_molecule_Å²": 29.3, "molecules_in_the_cell": 2, "k_points": "3×3", "energy_of_the_equation_per_molecule_eV": {"rev-vdW-DF2": -0.22, "r²SCAN+rVV10": -0.31, "optB88-vdW": -0.74, "BEEF-vdW": 0.37}, "energy_per_area_in_rev-vdW-DF2_eV_per_nm²": -0.8, "change_of_work_function_eV": {"rev-vdW-DF2": 2.14, "r²SCAN+rVV10": 2.22, "optB88-vdW": 2.16, "BEEF-vdW": 2.18}, "tilt_of_each_tail_degrees": [50, 45], "thickness_Å": 13.8, "gauche_bonds_within_the_cell's_tails": 1, "each_molecule's_bonds_to_the_face_Å": ["Si–O 1.69", "Si–O 1.68"], "packings_relaxed_with_the_potential": 80, "DFT's_other_packings_above_it_eV_per_molecule": [0.1, 0.1]}, {"molecules_per_nm²": 2.56, "area_per_molecule_Å²": 39.1, "molecules_in_the_cell": 2, "k_points": "2×2", "energy_of_the_equation_per_molecule_eV": {"rev-vdW-DF2": -1.13, "r²SCAN+rVV10": -1.19, "optB88-vdW": -1.65, "BEEF-vdW": -0.78}, "energy_per_area_in_rev-vdW-DF2_eV_per_nm²": -2.9, "change_of_work_function_eV": {"rev-vdW-DF2": 1.74, "r²SCAN+rVV10": 1.81, "optB88-vdW": 1.76, "BEEF-vdW": 1.78}, "tilt_of_each_tail_degrees": [59, 59], "thickness_Å": 11.7, "gauche_bonds_within_the_cell's_tails": 0, "each_molecule's_bonds_to_the_face_Å": ["Si–O 1.68", "Si–O 1.68"], "packings_relaxed_with_the_potential": 80, "DFT's_other_packings_above_it_eV_per_molecule": [0.05, 0.14]}, {"molecules_per_nm²": 2.04, "area_per_molecule_Å²": 48.9, "molecules_in_the_cell": 2, "k_points": "2×2", "energy_of_the_equation_per_molecule_eV": {"rev-vdW-DF2": -1.12, "r²SCAN+rVV10": -1.19, "optB88-vdW": -1.63, "BEEF-vdW": -0.85}, "energy_per_area_in_rev-vdW-DF2_eV_per_nm²": -2.3, "change_of_work_function_eV": {"rev-vdW-DF2": 0.67, "r²SCAN+rVV10": 0.72, "optB88-vdW": 0.67, "BEEF-vdW": 0.69}, "tilt_of_each_tail_degrees": [64, 64], "thickness_Å": 9.7, "gauche_bonds_within_the_cell's_tails": 1, "each_molecule's_bonds_to_the_face_Å": ["Si–O 1.67", "Si–O 1.68"], "packings_relaxed_with_the_potential": 80, "DFT's_other_packings_above_it_eV_per_molecule": [0.06, 0.06]}], "between_the_densities": {"molecules_per_nm²_with_the_lowest_energy_per_molecule": {"rev-vdW-DF2": 2.56, "r²SCAN+rVV10": 2.04, "optB88-vdW": 2.56, "BEEF-vdW": 2.04}, "one_density_is_within_0.05_eV_of_the_lowest_in_every_method": true, "energy_of_each_added_molecule_eV": {"from 2.04 to 2.56 per nm²": {"rev-vdW-DF2": -1.2, "r²SCAN+rVV10": -1.2, "optB88-vdW": -1.8, "BEEF-vdW": -0.5}, "from 2.56 to 3.41 per nm²": {"rev-vdW-DF2": 2.5, "r²SCAN+rVV10": 2.3, "optB88-vdW": 2.0, "BEEF-vdW": 3.8}}, "note": "An added molecule's energy is a small difference between two layers, which magnifies their errors several times."}, "structure_of_one_layer": {"molecules_per_nm²": 2.56, "cell_Å": [[-8.983, 3.112, 0.0], [-2.695, -7.779, 0.0], [0.0, 0.0, 48.0]], "atoms_Å": ["Al -8.08 -1.56 1.00 held", "O -5.17 -2.52 1.14 held", "O -4.21 -0.10 1.14 held", "O -6.79 -0.49 1.14 held", "Al -7.19 1.04 2.00 held", "Al -5.39 -1.04 2.30", "O -7.46 2.49 3.29", "O -8.31 0.07 3.29", "O -5.78 0.56 3.29", "Al -8.09 -1.55 4.19", "Al -7.18 1.04 4.64", "O -8.71 1.69 5.47", "O -6.97 -0.61 5.47", "O -5.87 2.03 5.50", "Al -5.39 -1.02 6.40", "Al -7.20 -6.25 6.80", "O -5.71 0.45 7.57", "H -5.59 0.08 8.46", "O -6.49 -1.90 7.66", "H -6.05 -2.75 7.88", "O -3.97 -1.54 7.64", "H -3.17 -0.97 7.63", "Al -3.59 -3.11 1.00 held", "O -9.66 -0.97 1.14 held", "O -8.71 1.45 1.14 held", "O -2.29 -2.04 1.14 held", "Al -2.69 -0.52 2.00 held", "Al -0.90 -2.59 2.30", "O -2.98 0.94 3.30", "O -3.81 -1.49 3.29", "O -1.29 -0.99 3.29", "Al -3.60 -3.11 4.16", "Al -2.69 -0.52 4.63", "O -4.19 0.12 5.51", "O -2.46 -2.16 5.47", "O -1.41 0.50 5.52", "Al -9.85 0.51 6.40", "Al -2.72 -7.74 6.76", "O -1.17 -1.11 7.61", "H -0.83 -1.39 8.48", "O -2.07 -3.60 7.60", "H -1.92 -3.37 8.53", "O -8.47 0.03 7.61", "H -7.69 0.64 7.63", "Al -4.49 1.56 1.00 held", "O -4.27 -7.19 1.14 held", "O -3.32 -4.77 1.14 held", "O -5.89 -5.15 1.14 held", "Al -6.29 -3.63 2.00 held", "Al -4.49 -5.71 2.30", "O -6.58 -2.19 3.30", "O -7.40 -4.60 3.31", "O -4.89 -4.12 3.30", "Al -4.49 1.55 4.19", "Al -6.30 -3.63 4.65", "O -7.82 -3.01 5.55", "O -6.07 -5.27 5.55", "O -4.98 -2.63 5.49", "Al -4.51 -5.69 6.47", "Al -3.59 -3.08 6.74", "O -4.82 -4.13 7.64", "H -4.53 -4.40 8.54", "O -5.72 -6.62 7.87", "O -3.13 -6.20 7.67", "H -2.40 -5.53 7.67", "Al 0.00 0.00 1.00 held", "O -8.76 -5.63 1.14 held", "O -7.81 -3.21 1.14 held", "O -10.38 -3.60 1.14 held", "Al -1.80 -5.19 2.00 held", "Al -8.98 -4.15 2.30", "O -2.08 -3.74 3.30", "O -2.91 -6.16 3.31", "O -9.38 -2.56 3.30", "Al -8.97 3.11 4.17", "Al -1.80 -5.18 4.65", "O -3.33 -4.55 5.51", "O -10.55 -3.69 5.53", "O -9.47 -1.10 5.51", "Al -8.98 -4.17 6.47", "Al -8.07 -1.56 6.81", "O -9.12 -2.60 7.91", "O -10.17 -5.09 7.62", "H -10.02 -4.85 8.55", "O -7.64 -4.73 7.70", "H -6.82 -4.21 7.75", "Si -9.00 -2.51 9.58", "C -7.37 -3.04 10.35", "C -10.25 -3.70 10.36", "C -9.18 -0.76 10.34", "C -9.59 -0.68 11.82", "C -11.10 -0.72 12.04", "C -11.60 0.04 13.26", "C -13.12 0.08 13.37", "C -13.64 0.98 14.49", "C -15.17 0.98 14.60", "C -15.70 1.94 15.68", "C -17.22 1.89 15.82", "C -17.76 2.83 16.90", "C -19.25 2.60 17.13", "C -19.90 3.60 18.05", "F -21.24 3.35 18.19", "F -19.36 3.61 19.30", "F -19.80 4.89 17.57", "H -6.54 -2.37 10.08", "H -7.48 -3.01 11.45", "H -7.12 -4.07 10.07", "H -10.34 -3.46 11.43", "H -9.89 -4.74 10.33", "H -11.25 -3.65 9.91", "H -9.83 -0.07 9.79", "H -8.17 -0.33 10.20", "H -9.21 0.28 12.23", "H -9.09 -1.47 12.42", "H -11.46 -1.77 12.09", "H -11.60 -0.29 11.15", "H -11.20 1.08 13.23", "H -11.17 -0.41 14.18", "H -13.51 -0.94 13.50", "H -13.54 0.44 12.40", "H -13.21 0.66 15.46", "H -13.28 2.01 14.33", "H -15.60 1.25 13.62", "H -15.52 -0.05 14.82", "H -15.38 2.97 15.43", "H -15.23 1.69 16.65", "H -17.69 2.14 14.85", "H -17.53 0.86 16.05", "H -17.21 2.67 17.84", "H -17.58 3.88 16.61", "H -19.43 1.60 17.57", "H -19.80 2.65 16.18", "Si -5.65 -6.76 9.55", "C -4.68 -5.37 10.39", "C -4.87 -8.32 10.27", "C -7.38 -6.81 10.33", "C -7.45 -6.44 11.83", "C -8.88 -6.53 12.38", "C -9.21 -5.50 13.47", "C -10.71 -5.41 13.76", "C -11.11 -4.27 14.71", "C -12.63 -4.12 14.81", "C -13.08 -3.11 15.87", "C -14.60 -3.00 15.97", "C -15.06 -2.11 17.13", "C -16.58 -1.99 17.18", "C -17.10 -1.20 18.35", "F -18.46 -1.05 18.30", "F -16.82 -1.79 19.55", "F -16.57 0.07 18.41", "H -4.59 -5.65 11.45", "H -3.66 -5.30 10.00", "H -5.14 -4.37 10.39", "H -5.12 -8.30 11.35", "H -3.77 -8.37 10.21", "H -5.33 -9.23 9.85", "H -7.78 -7.85 10.22", "H -8.07 -6.14 9.79", "H -7.08 -5.41 11.96", "H -6.77 -7.08 12.43", "H -9.09 -7.55 12.75", "H -9.59 -6.38 11.54", "H -8.85 -4.51 13.13", "H -8.65 -5.73 14.39", "H -11.07 -6.37 14.17", "H -11.25 -5.27 12.80", "H -10.69 -4.46 15.71", "H -10.66 -3.32 14.35", "H -13.04 -3.83 13.82", "H -13.07 -5.11 15.06", "H -12.65 -2.11 15.64", "H -12.67 -3.41 16.85", "H -15.01 -2.61 15.02", "H -15.03 -4.01 16.11", "H -14.69 -2.53 18.08", "H -14.61 -1.11 17.04", "H -17.06 -2.99 17.24", "H -16.96 -1.50 16.27"]}, "run_times": ["rev-vdW-DF2 relaxation of a molecule in VASP, with the learned potential PET-MAD-S choosing the steps, 4 runs (55 atoms): 646 to 1,051 s each on 32 vCPUs (AMD EPYC).", "single points of a molecule in VASP, in rev-vdW-DF2, optB88-vdW, BEEF-vdW (55 atoms): 4,240 s on 32 vCPUs (Intel Xeon).", "single points of a molecule in VASP, in r²SCAN+rVV10 (55 atoms): 776 s on 32 vCPUs (AMD EPYC).", "single points of a molecule in VASP, in rev-vdW-DF2, optB88-vdW (55 atoms): 2,197 s on 32 vCPUs (AMD EPYC).", "rev-vdW-DF2 relaxation of a molecule in VASP, with the learned potential PET-MAD-S choosing the steps (10 atoms): 458 s on 8 vCPUs (AMD EPYC).", "single points of a molecule in VASP, in rev-vdW-DF2, optB88-vdW, BEEF-vdW (10 atoms): 708 s on 8 vCPUs (AMD EPYC).", "single points of a molecule in VASP, in r²SCAN+rVV10 (10 atoms): 599 s on 8 vCPUs (AMD EPYC).", "search over packings with the learned potential PET-MAD-S and D3, 3 runs (156 to 200 atoms): 1,192 to 2,278 s each on 32 vCPUs (AMD EPYC, Intel Xeon).", "rev-vdW-DF2 relaxation in VASP, with the learned potential PET-MAD-S choosing the steps, 16 runs (66 to 200 atoms): 604 to 2,858 s each on 32 vCPUs (AMD EPYC, Intel Xeon).", "single points in VASP, in rev-vdW-DF2, optB88-vdW, BEEF-vdW, 6 runs (66 to 200 atoms): 1,003 to 1,718 s each on 32 vCPUs (AMD EPYC, Intel Xeon).", "single points in VASP, in r²SCAN+rVV10, 6 runs (66 to 200 atoms): 911 to 3,004 s each on 32 vCPUs (AMD EPYC, Intel Xeon).", "single points in VASP, in rev-vdW-DF2, with spin, 3 runs (156 to 200 atoms): 638 to 1,335 s each on 32 vCPUs (AMD EPYC)."]}